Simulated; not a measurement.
{"formula": "HfPd5Cu2", "space_group": "I4/mmm", "property": "plasma frequency and Fermi velocity", "method": {"name": "r²SCAN", "program": "The DFT code and BoltzTraP2 26.3.1", "known_error": "In our tests on 28 metals, its plasma frequencies missed the measured ones by 13% in the median and were mostly too high, most of all in the magnets Fe and FeSn, at 1.7 and 2.6 times the measured."}, "notes": ["BoltzTraP2 interpolated the bands from 525 irreducible k-points. The sums over the Fermi surface are at 300 K, without spin–orbit coupling. The plasma frequency is Drude's, unscreened. All electrons are taken to have one mean free path λ, which isn't calculated. Correlations that make electrons heavier are left out."], "values": {"plasma_frequency_eV": 2.9, "rms_fermi_velocity_1e5_m_per_s": 5.66, "resistivity_times_mean_free_path_1e-16_ohm_m2": 38.3, "lowest_plasma_frequency_eV": 2.66, "highest_plasma_frequency_eV": 3.34, "resistivity_times_mean_free_path_along_best_axis_1e-16_ohm_m2": 32.5, "resistivity_times_mean_free_path_along_worst_axis_1e-16_ohm_m2": 42.0}, "structure": {"cell": {"a": 4.041, "c": 14.232}, "sites": [["Hf", "2a", 0, 0, 0], ["Pd", "2b", 0, 0, 0.5], ["Pd", "8g", 0, 0.5, 0.1345], ["Cu", "4e", 0, 0, 0.2508]], "relaxed_in": "r²SCAN", "starting_structure": "a guess, made by putting other elements into another crystal's structure, and relaxing or resizing it with learned potentials"}, "ground_state": {"method": "r²SCAN", "program": "dft", "energy_above_hull_meV_per_atom": 0, "magnetic_order": "none"}, "notes_on_the_results": {"notes": ["The plasma frequency is 2.66 eV in the ab plane and 3.34 along c, with a root mean square of 2.90. On their own k-mesh, these sums have 0.15 states per eV and atom at the Fermi level.", "The resistivity times λ is 42.0 × 10⁻¹⁶ Ω m² in the ab plane and 32.5 along c, with a harmonic mean of 38.3."]}, "run_times": {"this_property": ["r²SCAN single point with band energies, 2 runs (8 atoms, 400 k-points): 18 s (bands at 87 k-points) and 23 s (bands at 161 k-points) on 4 vCPUs (AMD EPYC).", "r²SCAN single point with band energies, 3 runs (8 atoms, 400 k-points): from 15 s (bands at 320 k-points) to 16 s (bands at 525 k-points) on 16 vCPUs (AMD EPYC), summing to 47 s.", "BoltzTraP2, band interpolation and Boltzmann transport, 3 runs (8 atoms): from 7 s (3 bands, 87 irreducible k-points) to 8 s (3 bands, 525 irreducible k-points) on 4 vCPUs (AMD EPYC), summing to 23 s.", "Together these used 17 vCPU-minutes."]}}